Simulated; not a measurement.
{"series": "Wet etching by F⁻, with 6 further water molecules: Si(OH)₃ bound to a bridging C", "what_changes": "the group that leaves", "about": "These values are gathered from the members' own records, and the series may have further members that aren't given here. A pair of members is compared in the methods that have both. The methods disagree on it if two put it in opposite orders, each by more than any stated margin, and it's otherwise too close to tell if one is within that margin. Signs are counted likewise. A percentage is null where the mean size is within the margin. Agreement between methods doesn't show that they're right.", "quantities": [{"quantity": "the free-energy barrier at 25 °C, in kJ/mol, as the largest rise from the separate reactants, their complex or an intermediate", "methods_and_checks": ["Each cluster is a free molecule, whose name gives the bond that breaks after a dash, or as atoms 1 and 2 of its SMILES, and one step's rate isn't a film's etch rate. The functionals' values are def2-TZVPD single points by PySCF 2.15.1, in SMD water unless another continuum is named, on B3LYP-D4's structures, which a learned potential proposed, and with B3LYP-D4's vibrations. Any CCSD(T) is Psi4 1.11's DLPNO, with MP2's correction to the basis limit and ωB97M-V's solvation. The separate reactants are the cluster alone, and the etchant with its waters, each at 1 mol/L but for water, which is pure. Every method's barrier is along the path whose top is the lowest found by ωB97M-V, though it may start from a minimum beside that path, and every method's highest free energy is on that same path, which needn't be the lowest by the other methods. These calculations missed their check against measurements. ωB97M-V's barriers are 13 kJ/mol (17%) off on average for molecules in water, and order 49 of 53 clearly different pairs rightly, but its differences are about as far off as the measured ones are large. Against films' etch rates it's 27 kJ/mol (30%) off for Si, Ge and their compounds, and 44 (54%) too low for metals' oxides. It orders only 24 of 35 clear pairs of films rightly, and wrongly makes nitride faster than silica in dilute HF, and Ge slower than Si in H₂O₂."], "members": [{"member": "Si(OH)₃–CH₃", "note": "Associative.", "ωB97M-V": 172.4, "PBE0-D3(BJ)": 163.2, "r²SCAN-D4": 153.8, "LC-ωPBE-D3(BJ)": 184.9, "ωB97M-V in C-PCM": 157.7}, {"member": "Si(OH)₃–CH₂SiH₃", "note": "Associative.", "ωB97M-V": 148.7, "PBE0-D3(BJ)": 141.9, "r²SCAN-D4": 135.5, "LC-ωPBE-D3(BJ)": 166.6, "ωB97M-V in C-PCM": 135.6}], "agreement": {"margin": 4.0, "all methods": {"on_each_member's_sign": {"agree": 2, "disagree": 0}, "on_each_pair's_order": {"agree": 1, "disagree": 0}}, "PBE0-D3(BJ) against ωB97M-V": {"on_each_member's_sign": {"agree": 2, "disagree": 0}, "on_each_pair's_order": {"agree": 1, "disagree": 0}, "mean_difference": -8.0, "mean_absolute_difference_as_percent_of_the_mean_size": 5.0, "mean_absolute_difference_in_changes_between_members_as_percent_of_their_mean_size": 10.1}, "r²SCAN-D4 against ωB97M-V": {"on_each_member's_sign": {"agree": 2, "disagree": 0}, "on_each_pair's_order": {"agree": 1, "disagree": 0}, "mean_difference": -15.9, "mean_absolute_difference_as_percent_of_the_mean_size": 9.9, "mean_absolute_difference_in_changes_between_members_as_percent_of_their_mean_size": 22.8}, "LC-ωPBE-D3(BJ) against ωB97M-V": {"on_each_member's_sign": {"agree": 2, "disagree": 0}, "on_each_pair's_order": {"agree": 1, "disagree": 0}, "mean_difference": 15.2, "mean_absolute_difference_as_percent_of_the_mean_size": 9.5, "mean_absolute_difference_in_changes_between_members_as_percent_of_their_mean_size": 22.8}, "ωB97M-V in C-PCM against ωB97M-V": {"on_each_member's_sign": {"agree": 2, "disagree": 0}, "on_each_pair's_order": {"agree": 1, "disagree": 0}, "mean_difference": -13.9, "mean_absolute_difference_as_percent_of_the_mean_size": 8.7, "mean_absolute_difference_in_changes_between_members_as_percent_of_their_mean_size": 6.8}}}, {"quantity": "the path's highest free energy above the separate reactants at 25 °C, in kJ/mol", "methods_and_checks": ["Each cluster is a free molecule, whose name gives the bond that breaks after a dash, or as atoms 1 and 2 of its SMILES, and one step's rate isn't a film's etch rate. The functionals' values are def2-TZVPD single points by PySCF 2.15.1, in SMD water unless another continuum is named, on B3LYP-D4's structures, which a learned potential proposed, and with B3LYP-D4's vibrations. Any CCSD(T) is Psi4 1.11's DLPNO, with MP2's correction to the basis limit and ωB97M-V's solvation. The separate reactants are the cluster alone, and the etchant with its waters, each at 1 mol/L but for water, which is pure. Every method's barrier is along the path whose top is the lowest found by ωB97M-V, though it may start from a minimum beside that path, and every method's highest free energy is on that same path, which needn't be the lowest by the other methods. These calculations missed their check against measurements. ωB97M-V's barriers are 13 kJ/mol (17%) off on average for molecules in water, and order 49 of 53 clearly different pairs rightly, but its differences are about as far off as the measured ones are large. Against films' etch rates it's 27 kJ/mol (30%) off for Si, Ge and their compounds, and 44 (54%) too low for metals' oxides. It orders only 24 of 35 clear pairs of films rightly, and wrongly makes nitride faster than silica in dilute HF, and Ge slower than Si in H₂O₂."], "members": [{"member": "Si(OH)₃–CH₃", "ωB97M-V": 172.4, "PBE0-D3(BJ)": 163.2, "r²SCAN-D4": 153.8, "LC-ωPBE-D3(BJ)": 184.9, "ωB97M-V in C-PCM": 157.7}, {"member": "Si(OH)₃–CH₂SiH₃", "ωB97M-V": 148.7, "PBE0-D3(BJ)": 141.9, "r²SCAN-D4": 135.5, "LC-ωPBE-D3(BJ)": 166.6, "ωB97M-V in C-PCM": 135.6}], "agreement": {"margin": 4.0, "all methods": {"on_each_member's_sign": {"agree": 2, "disagree": 0}, "on_each_pair's_order": {"agree": 1, "disagree": 0}}, "PBE0-D3(BJ) against ωB97M-V": {"on_each_member's_sign": {"agree": 2, "disagree": 0}, "on_each_pair's_order": {"agree": 1, "disagree": 0}, "mean_difference": -8.0, "mean_absolute_difference_as_percent_of_the_mean_size": 5.0, "mean_absolute_difference_in_changes_between_members_as_percent_of_their_mean_size": 10.1}, "r²SCAN-D4 against ωB97M-V": {"on_each_member's_sign": {"agree": 2, "disagree": 0}, "on_each_pair's_order": {"agree": 1, "disagree": 0}, "mean_difference": -15.9, "mean_absolute_difference_as_percent_of_the_mean_size": 9.9, "mean_absolute_difference_in_changes_between_members_as_percent_of_their_mean_size": 22.8}, "LC-ωPBE-D3(BJ) against ωB97M-V": {"on_each_member's_sign": {"agree": 2, "disagree": 0}, "on_each_pair's_order": {"agree": 1, "disagree": 0}, "mean_difference": 15.2, "mean_absolute_difference_as_percent_of_the_mean_size": 9.5, "mean_absolute_difference_in_changes_between_members_as_percent_of_their_mean_size": 22.8}, "ωB97M-V in C-PCM against ωB97M-V": {"on_each_member's_sign": {"agree": 2, "disagree": 0}, "on_each_pair's_order": {"agree": 1, "disagree": 0}, "mean_difference": -13.9, "mean_absolute_difference_as_percent_of_the_mean_size": 8.7, "mean_absolute_difference_in_changes_between_members_as_percent_of_their_mean_size": 6.8}}}]}